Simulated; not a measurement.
{"subject": "Diffusion of the Al vacancy along the Σ7 (321)[-111] symmetric tilt boundary of NiAl (CsCl type)", "series": ["Vacancies, alone or with a guest, diffusing along the Σ7 (321)[-111] symmetric tilt boundary of NiAl (CsCl type), in which the moving element changes", "Diffusion of the Al vacancy along grain boundaries of NiAl (CsCl type), in which the boundary changes"], "method": "Plane-wave PAW r²SCAN, at a cutoff of 480 eV, with no spin–orbit coupling, zero-point energy, tunnelling or entropy. The periodic cell has 204 sites and one defect, 9.1 Å from its images. Its size is fixed, as are the atoms at its second boundary, 13.2 Å away. The perfect crystal's cell has 128 sites, and meshes that are about as dense. A learned potential proposed the defect's forms and the hops between them, some of several atoms at once, within about 4.5 Å of the boundary. An optimiser of ours then relaxed on r²SCAN's forces the forms that might be lowest, and the forms and saddles of the lowest routes, aiming at 0.03 eV/Å, on 4 k-points and with a Gaussian smearing of 0.25 eV. Those runs had no spin. Hops in which atoms pass from site to site in a ring round the cell, or that take an antisite about half its width from the rest of the defect, were left out. Each relaxed hop was traced from end to end, in steps that move no atom by more than about 1 Å, so a short one may have no points but its ends and its top. No frequencies were calculated. Each energy is a single point on 24 k-points, with a search for lower electronic states, extrapolated from a smearing of 0.15 eV. There the program solves a few k-points and interpolates to the rest, and the search's trials take a coarser mesh. The other methods are such single points on r²SCAN's deciding structures, on 24 k-points, scaled to their own volume of NiAl: PBEsol (360 eV, lengths × 0.9993) and RPBE (360 eV, lengths × 1.0186). Lengths, charges and moments are r²SCAN's. A route is a chain of hops that carries the defect on without end, at least partly along the named direction, and its migration barrier is its highest point over that defect's lowest form. Either element could hop into the vacancy, making antisites near it (up to three in the search's starts), so the defect is any such group that lacks one Al atom, and it travels whole. Routes that need a second vacancy are left out. The clean boundary has the crystal's composition, and a strongly bound defect may mean that a real one doesn't. Each migration barrier counts from the lowest state in its own cell, so where the boundary binds the mover it can have a higher one than the crystal and still carry more.", "known_errors": "In random cases without a gap, a second search, twice as hard and on another potential, changed the easiest direction's value by 0.03 eV on average (2% of the mean value), and by over 0.1 eV in 4 of 32, and the other direction's by 0.02 eV on average (1% of the mean value), and by over 0.1 eV in 3 of 32. In tests, mostly of metals' grain boundaries, a new search in a cell of about twice the area changed the easiest direction's value by 0.15 eV on average (8% of the mean value), and by over 0.1 eV in 7 of 12, and the other direction's by 0.13 eV on average (6% of the mean value), and by over 0.1 eV in 3 of 11. One ordered boundary or interface at 0 K isn't a real one, which is more disordered and has many routes. ", "lab_check": "Too few measurements could be compared to pass or fail our migration barriers in conducting compounds. The mean error of r²SCAN was 1.56 eV for 3 loosely measured activation energies of guests in films of TiN (205% of their size, with all of ours too high). Such measurements disagree widely, and a film may have open gaps between its grains.", "clean_boundary": {"method": "r²SCAN", "crystal": "CsCl type", "sigma": 7, "disorientation_deg": 38.21, "energy_J_m2": 1.101, "excess_volume_A": 0.23, "work_of_separation_J_m2": 3.0, "roomiest_hole_radius_A": 1.91, "roomiest_hole_radius_in_the_bulk_A": 1.6, "repeat_in_coincidence_cells": 1, "found_by": "A search of 787 trials on interatomic potentials, ranked by the learned PET-MAD, varied the grains' slide, the boundary's number of atoms and its repeat, at the crystal's composition. r²SCAN relaxed the lowest candidates, and this is the lowest of those that ended soundly, or the simplest that ties with it."}, "in_the_perfect_crystal": [{"defect": "the Al vacancy", "searched": {"PET-MAD": {"starts": 131, "forms": 92, "paths": 48}, "r²SCAN": {"forms": 8, "paths": 1}}, "forms": [{"form": "A", "antisites": ["Ni on Al, 2.5 Å from the empty site"], "element_of_the_empty_site": "Ni", "emptiest_Ni_site_before_it_was_emptied": {"neighbours_A": {"Al": [2.48, 2.48, 2.48, 2.48, 2.48, 2.48, 2.48, 2.48], "Ni": [2.86, 2.86, 2.86, 2.86, 2.86, 2.86]}, "next_atom_beyond_those_A": 4.05, "Voronoi_volume_A3": 11.7}, "nearest_atom_to_that_site_now_A": 2.33, "over_the_lowest_form_eV": {"r²SCAN": 0.0}}, {"form": "B", "antisites": ["Ni on Al, 4.7 Å from the empty site"], "element_of_the_empty_site": "Ni", "emptiest_Ni_site_before_it_was_emptied": {"neighbours_A": {"Al": [2.48, 2.48, 2.48, 2.48, 2.48, 2.48, 2.48, 2.48], "Ni": [2.86, 2.86, 2.86, 2.86, 2.86, 2.86]}, "next_atom_beyond_those_A": 4.05, "Voronoi_volume_A3": 11.7}, "nearest_atom_to_that_site_now_A": 2.42, "over_the_lowest_form_eV": {"r²SCAN": 0.09}}, {"form": "C", "emptiest_Al_site_before_it_was_emptied": {"neighbours_A": {"Ni": [2.48, 2.48, 2.48, 2.48, 2.48, 2.48, 2.48, 2.48], "Al": [2.86, 2.86, 2.86, 2.86, 2.86, 2.86]}, "next_atom_beyond_those_A": 4.05, "Voronoi_volume_A3": 11.7}, "nearest_atom_to_that_site_now_A": 2.45, "over_the_lowest_form_eV": {"r²SCAN": 0.48}}, {"form": "D", "antisites": ["Al on Ni, 5.0 Å from the empty site", "Ni on Al, 2.5 Å from the empty site", "Ni on Al, 4.7 Å from the empty site"], "element_of_the_empty_site": "Ni", "emptiest_Ni_site_before_it_was_emptied": {"neighbours_A": {"Al": [2.48, 2.48, 2.48, 2.48, 2.48, 2.48, 2.48, 2.48], "Ni": [2.86, 2.86, 2.86, 2.86, 2.86, 2.86]}, "next_atom_beyond_those_A": 4.05, "Voronoi_volume_A3": 11.7}, "nearest_atom_to_that_site_now_A": 2.07, "over_the_lowest_form_eV": {"r²SCAN": 1.71}}, {"form": "E", "antisites": ["Al on Ni, 4.0 Å from the empty site", "Ni on Al, 2.5 Å from the empty site", "Ni on Al, 4.7 Å from the empty site"], "element_of_the_empty_site": "Ni", "emptiest_Ni_site_before_it_was_emptied": {"neighbours_A": {"Al": [2.48, 2.48, 2.48, 2.48, 2.48, 2.48, 2.48, 2.48], "Ni": [2.86, 2.86, 2.86, 2.86, 2.86, 2.86]}, "next_atom_beyond_those_A": 4.05, "Voronoi_volume_A3": 11.7}, "nearest_atom_to_that_site_now_A": 2.27, "over_the_lowest_form_eV": {"r²SCAN": 1.79}}, {"form": "F", "antisites": ["Al on Ni, 4.0 Å from the empty site", "Ni on Al, 2.5 Å from the empty site", "Ni on Al, 4.7 Å from the empty site"], "element_of_the_empty_site": "Ni", "emptiest_Ni_site_before_it_was_emptied": {"neighbours_A": {"Al": [2.48, 2.48, 2.48, 2.48, 2.48, 2.48, 2.48, 2.48], "Ni": [2.86, 2.86, 2.86, 2.86, 2.86, 2.86]}, "next_atom_beyond_those_A": 4.05, "Voronoi_volume_A3": 11.7}, "nearest_atom_to_that_site_now_A": 2.23, "over_the_lowest_form_eV": {"r²SCAN": 1.84}}, {"form": "G", "antisites": ["Al on Ni, 5.0 Å from the empty site", "Ni on Al, 4.7 Å from the empty site", "Ni on Al, 4.7 Å from the empty site"], "element_of_the_empty_site": "Ni", "emptiest_Ni_site_before_it_was_emptied": {"neighbours_A": {"Al": [2.48, 2.48, 2.48, 2.48, 2.48, 2.48, 2.48, 2.48], "Ni": [2.86, 2.86, 2.86, 2.86, 2.86, 2.86]}, "next_atom_beyond_those_A": 4.05, "Voronoi_volume_A3": 11.7}, "nearest_atom_to_that_site_now_A": 2.18, "over_the_lowest_form_eV": {"r²SCAN": 1.9}}, {"form": "H", "antisites": ["Al on Ni, 4.0 Å from the empty site", "Ni on Al, 4.7 Å from the empty site", "Ni on Al, 4.7 Å from the empty site"], "element_of_the_empty_site": "Ni", "emptiest_Ni_site_before_it_was_emptied": {"neighbours_A": {"Al": [2.48, 2.48, 2.48, 2.48, 2.48, 2.48, 2.48, 2.48], "Ni": [2.86, 2.86, 2.86, 2.86, 2.86, 2.86]}, "next_atom_beyond_those_A": 4.05, "Voronoi_volume_A3": 11.7}, "nearest_atom_to_that_site_now_A": 2.38, "over_the_lowest_form_eV": {"r²SCAN": 1.95}}], "main_hops": [{"hop": 1, "between_forms": ["C", "C"], "atoms_that_move_A": [["Al", 2.81]], "Al_at_the_top": {"neighbours_A": {"Ni": [2.29, 2.29, 2.29, 2.29]}, "next_atom_beyond_those_A": 3.16, "Voronoi_volume_A3": 15.6, "Bader_charge_e": 1.86}, "top_over_its_two_ends_eV": {"r²SCAN": [1.51, 1.51]}, "top_over_the_lowest_form_eV": {"r²SCAN": 1.99}}], "lowest_route_in_any_direction": {"hops_in_a_repeat": 1, "repeat_A": 2.86, "highest_hop": 1, "migration_barrier_eV": {"r²SCAN": 1.99, "PBEsol": 1.91, "RPBE": 1.65}}}], "at_the_boundary": [{"defect": "the Al vacancy", "searched": {"PET-MAD": {"starts": 796, "forms": 274, "paths": 672}, "r²SCAN": {"forms": 13, "paths": 5, "further_tops_looked_at": 6}}, "forms": [{"form": "A", "antisites": ["Ni on Al, 2.5 Å from the empty site"], "element_of_the_empty_site": "Ni", "emptiest_Ni_site_before_it_was_emptied": {"height_A": 2.07, "neighbours_A": {"Al": [2.41, 2.44, 2.47, 2.48, 2.49, 2.53, 2.57], "Ni": [2.56, 2.73, 2.75, 2.81, 2.84, 3.01]}, "next_atom_beyond_those_A": 3.45, "Voronoi_volume_A3": 11.9}, "nearest_atom_to_that_site_now_A": 2.23, "over_the_lowest_form_eV": {"r²SCAN": 0.0}}, {"form": "B", "emptiest_Al_site_before_it_was_emptied": {"height_A": 1.52, "neighbours_A": {"Ni": [2.34, 2.37, 2.38, 2.4, 2.4, 2.47, 2.49], "Al": [2.64, 2.66, 2.73, 2.82, 2.84]}, "next_atom_beyond_those_A": 3.75, "Voronoi_volume_A3": 11.3}, "nearest_atom_to_that_site_now_A": 2.17, "over_the_lowest_form_eV": {"r²SCAN": 0.31}}, {"form": "C", "emptiest_Al_site_before_it_was_emptied": {"height_A": 2.14, "neighbours_A": {"Ni": [2.39, 2.43, 2.44, 2.44, 2.47, 2.53, 2.53], "Al": [2.67, 2.75, 2.79, 2.82, 2.9, 2.91]}, "next_atom_beyond_those_A": 3.53, "Voronoi_volume_A3": 11.9}, "nearest_atom_to_that_site_now_A": 2.29, "over_the_lowest_form_eV": {"r²SCAN": 0.42}}, {"form": "D", "emptiest_Al_site_before_it_was_emptied": {"height_A": 0.62, "neighbours_A": {"Ni": [2.35, 2.38, 2.47, 2.47, 2.49, 2.51, 2.56], "Al": [2.64, 2.78, 2.79, 2.85]}, "next_atom_beyond_those_A": 3.04, "Voronoi_volume_A3": 12.3}, "nearest_atom_to_that_site_now_A": 2.19, "over_the_lowest_form_eV": {"r²SCAN": 0.57}}, {"form": "E", "emptiest_Al_site_before_it_was_emptied": {"height_A": 0.48, "neighbours_A": {"Ni": [2.39, 2.39, 2.43, 2.47, 2.5, 2.53, 2.55], "Al": [2.67, 2.81, 2.83, 2.84, 2.89, 3.04]}, "next_atom_beyond_those_A": 3.45, "Voronoi_volume_A3": 12.1}, "nearest_atom_to_that_site_now_A": 2.18, "over_the_lowest_form_eV": {"r²SCAN": 0.63}}, {"form": "F", "emptiest_Al_site_before_it_was_emptied": {"height_A": 1.83, "neighbours_A": {"Ni": [2.44, 2.46, 2.48, 2.54, 2.61, 2.63, 2.68], "Al": [2.73, 2.83, 2.83, 2.94]}, "next_atom_beyond_those_A": 3.09, "Voronoi_volume_A3": 13.5}, "nearest_atom_to_that_site_now_A": 2.31, "over_the_lowest_form_eV": {"r²SCAN": 0.89}}], "main_hops": [{"hop": 1, "between_forms": ["B", "D"], "atoms_that_move_A": [["Al", 2.36]], "Al_at_the_top": {"height_A": 0.41, "neighbours_A": {"Ni": [2.21, 2.25, 2.39, 2.49, 2.64], "Al": [2.67]}, "next_atom_beyond_those_A": 2.92, "Voronoi_volume_A3": 14.3}, "top_over_its_two_ends_eV": {"r²SCAN": [0.95, 0.69]}, "top_over_the_lowest_form_eV": {"r²SCAN": 1.26}}, {"hop": 2, "between_forms": ["C", "D"], "atoms_that_move_A": [["Al", 2.67]], "Al_at_the_top": {"height_A": 1.35, "neighbours_A": {"Ni": [2.24, 2.3, 2.31, 2.52, 2.82], "Al": [2.57]}, "next_atom_beyond_those_A": 2.94, "Voronoi_volume_A3": 14.7}, "top_over_its_two_ends_eV": {"r²SCAN": [1.0, 0.85]}, "top_over_the_lowest_form_eV": {"r²SCAN": 1.42}}, {"hop": 3, "between_forms": ["F", "B"], "atoms_that_move_A": [["Al", 2.57]], "Al_at_the_top": {"height_A": 1.29, "neighbours_A": {"Ni": [2.24, 2.34, 2.45, 2.55, 2.73], "Al": [2.54]}, "next_atom_beyond_those_A": 2.97, "Voronoi_volume_A3": 15.4}, "top_over_its_two_ends_eV": {"r²SCAN": [0.57, 1.14]}, "top_over_the_lowest_form_eV": {"r²SCAN": 1.46}}, {"hop": 4, "between_forms": ["E", "F"], "atoms_that_move_A": [["Al", 2.68]], "Al_at_the_top": {"height_A": 0.85, "neighbours_A": {"Ni": [2.3, 2.33, 2.35, 2.42]}, "next_atom_beyond_those_A": 2.99, "Voronoi_volume_A3": 16.6, "Bader_charge_e": 1.7}, "top_over_its_two_ends_eV": {"r²SCAN": [0.86, 0.59]}, "top_over_the_lowest_form_eV": {"r²SCAN": 1.48}}], "lowest_route_along_[-111]": {"hops_in_a_repeat": 5, "repeat_A": {"[-111]": 3.31, "[1-45]": 6.19}, "highest_hop": 4, "migration_barrier_eV": {"r²SCAN": 1.48, "PBEsol": 1.47, "RPBE": 1.27}}, "lowest_route_along_[1-45]": {"hops_in_a_repeat": 5, "repeat_A": {"[-111]": 3.31, "[1-45]": 6.19}, "highest_hop": 4, "migration_barrier_eV": {"r²SCAN": 1.48, "PBEsol": 1.47, "RPBE": 1.27}}}], "result": {"in the perfect crystal": {"migration_barrier_eV": {"r²SCAN": 1.99, "PBEsol": 1.91, "RPBE": 1.65}}, "along [-111]": {"migration_barrier_eV": {"r²SCAN": 1.48, "PBEsol": 1.47, "RPBE": 1.27}}, "along [1-45]": {"migration_barrier_eV": {"r²SCAN": 1.48, "PBEsol": 1.47, "RPBE": 1.27}}, "segregation_energy_eV_negative_if_bound": {"r²SCAN": -0.54, "PBEsol": -0.5, "RPBE": -0.48}, "easiest_top_over_the_lowest_state_in_the_perfect_crystal_eV": {"r²SCAN": 0.94, "PBEsol": 0.97, "RPBE": 0.79}, "easiest_direction_less_the_perfect_crystal_eV": {"r²SCAN": -0.51, "PBEsol": -0.44, "RPBE": -0.38}, "agreement": "The methods agree on the sign. In r²SCAN, PBEsol and RPBE the migration barrier is lower along the boundary. They span 0.13 eV, or 25% of the largest.", "with_the_segregation_energy_counted": {"about": "That difference plus the segregation energy is the change in the activation energy of the flux that this defect carries, while it's dilute and in equilibrium with the perfect crystal. A strongly bound one soon fills its sites, and then gains less. Another defect may carry more.", "easiest_direction_less_the_perfect_crystal_eV": {"r²SCAN": -1.05, "PBEsol": -0.94, "RPBE": -0.86}, "agreement": "The methods agree on the sign. In r²SCAN, PBEsol and RPBE that flux has a lower activation energy along the boundary. They span 0.19 eV, or 18% of the largest."}, "log10_rates": {"about": "The common logarithm of (kT/h) exp(−E/kT), per second, with that migration barrier as E. The prefactor is assumed, and entropies and correlation are left out, so it may be off by a few powers of ten. It's for a defect that is already there.", "at_100_C": {"easiest direction": {"r²SCAN": -7.1, "PBEsol": -7.0, "RPBE": -4.3, "spread": 2.8}, "perfect crystal": {"r²SCAN": -14.0, "PBEsol": -12.9, "RPBE": -9.4, "spread": 4.6}}, "at_400_C": {"easiest direction": {"r²SCAN": 2.1, "PBEsol": 2.1, "RPBE": 3.6, "spread": 1.5}, "perfect crystal": {"r²SCAN": -1.8, "PBEsol": -1.2, "RPBE": 0.8, "spread": 2.6}}}}, "structures": {"of": "the Al vacancy, at the boundary, relaxed in r²SCAN", "cell_A": [[8.267, -6.1864, 0.0], [6.6136, 6.1864, 0.0], [0.0, 0.0, 26.4882]], "boundary_at_z_A": 13.24, "symbols": "Ni Ni Ni Ni Ni Ni Ni Ni Ni Ni Ni Ni Ni Ni Ni Al Al Al Al Al Al Al Al Al Al Al Al Al Al Al Ni Ni Ni Ni Ni Ni Ni Ni Ni Ni Ni Ni Ni Ni Ni Ni Ni Ni Ni Ni Ni Ni Ni Ni Ni Ni Ni Ni Ni Ni Ni Ni Ni Ni Ni Ni Ni Ni Ni Ni Ni Ni Ni Ni Ni Ni Ni Ni Ni Ni Ni Ni Ni Ni Ni Ni Ni Ni Ni Ni Ni Ni Ni Ni Ni Ni Ni Ni Ni Ni Ni Ni Ni Ni Ni Ni Ni Ni Ni Ni Ni Ni Ni Ni Ni Ni Ni Al Al Al Al Al Al Al Al Al Al Al Al Al Al Al Al Al Al Al Al Al Al Al Al Al Al Al Al Al Al Al Al Al Al Al Al Al Al Al Al Al Al Al Al Al Al Al Al Al Al Al Al Al Al Al Al Al Al Al Al Al Al Al Al Al Al Al Al Al Al Al Al Al Al Al Al Al Al Al Al Al Al Al Al Al Al", "lowest_form_A": [[1.58, 5.12, 0.62], [1.61, 1.28, 1.19], [5.0, 4.94, 24.97], [4.84, 0.95, 25.12], [3.29, 2.98, 26.04], [6.54, 5.12, 0.62], [6.57, 1.28, 1.19], [9.96, 4.94, 24.97], [9.8, 0.95, 25.12], [8.25, 2.98, 26.04], [11.5, 5.12, 0.62], [11.53, 1.28, 1.19], [14.92, 4.94, 24.97], [14.76, 0.95, 25.12], [13.21, 2.98, 26.04], [4.07, 5.17, 0.62], [4.09, 1.24, 1.09], [2.44, 1.02, 24.66], [2.53, 4.99, 24.97], [0.86, 2.94, 26.01], [9.03, 5.17, 0.62], [9.05, 1.24, 1.09], [7.4, 1.02, 24.66], [7.49, 4.99, 24.97], [5.82, 2.94, 26.01], [13.99, 5.17, 0.62], [14.01, 1.24, 1.09], [12.36, 1.02, 24.66], [12.45, 4.99, 24.97], [10.78, 2.94, 26.01], [3.13, 3.4, 2.07], [4.92, 5.72, 2.78], [4.84, 1.67, 3.53], [1.57, 3.89, 4.37], [3.23, 6.1, 5.09], [3.22, 2.13, 5.87], [4.9, 4.32, 6.62], [4.83, 0.35, 7.41], [1.56, 2.61, 8.23], [3.3, 4.76, 8.94], [3.12, 0.79, 9.63], [4.91, 3.03, 10.42], [1.61, 1.26, 11.79], [1.77, 5.22, 12.02], [3.34, 3.24, 12.87], [5.03, 1.01, 13.86], [5.0, 4.94, 14.39], [1.06, 2.81, 15.31], [1.66, 0.43, 16.05], [1.72, 4.57, 16.85], [5.02, 2.3, 17.62], [3.34, 0.13, 18.29], [3.36, 4.04, 19.05], [1.7, 1.88, 19.79], [1.76, 5.85, 20.65], [5.02, 3.59, 21.42], [3.3, 1.43, 22.15], [3.48, 5.41, 22.84], [1.69, 3.16, 23.65], [8.09, 3.4, 2.08], [9.88, 5.72, 2.78], [9.8, 1.67, 3.54], [6.53, 3.9, 4.37], [8.19, 6.11, 5.09], [8.17, 2.13, 5.87], [9.86, 4.33, 6.62], [9.79, 0.34, 7.42], [6.52, 2.6, 8.19], [8.26, 4.77, 8.93], [8.08, 0.79, 9.6], [9.88, 3.04, 10.42], [6.56, 1.25, 11.71], [6.72, 5.24, 11.86], [8.28, 3.22, 12.78], [9.98, 1.06, 13.88], [9.96, 4.94, 14.44], [8.43, 2.81, 15.3], [6.62, 0.49, 16.01], [6.68, 4.5, 16.73], [9.98, 2.32, 17.6], [8.31, 0.09, 18.3], [8.32, 4.07, 19.1], [6.65, 1.87, 19.83], [6.71, 5.85, 20.63], [9.99, 3.6, 21.42], [8.25, 1.44, 22.14], [8.44, 5.41, 22.84], [6.64, 3.16, 23.66], [13.05, 3.4, 2.08], [14.84, 5.72, 2.78], [14.76, 1.68, 3.54], [11.49, 3.89, 4.37], [13.15, 6.1, 5.08], [13.14, 2.13, 5.88], [14.82, 4.32, 6.63], [14.75, 0.36, 7.43], [11.49, 2.6, 8.2], [13.22, 4.78, 8.96], [13.04, 0.78, 9.62], [14.86, 3.04, 10.47], [11.52, 1.26, 11.73], [11.68, 5.22, 11.73], [13.22, 3.22, 12.79], [14.93, 1.03, 13.88], [14.88, 4.97, 14.41], [13.46, 2.78, 15.28], [11.59, 0.46, 16.03], [11.69, 4.51, 16.77], [14.96, 2.31, 17.56], [13.27, 0.08, 18.29], [13.29, 4.07, 19.07], [11.61, 1.88, 19.84], [11.67, 5.85, 20.64], [14.95, 3.59, 21.42], [13.22, 1.43, 22.13], [13.4, 5.41, 22.84], [11.61, 3.16, 23.65], [5.65, 3.44, 2.14], [2.42, 5.68, 2.8], [2.37, 1.67, 3.56], [4.04, 3.9, 4.33], [5.7, 6.11, 5.11], [0.73, 2.12, 5.88], [2.41, 4.34, 6.65], [2.37, 0.36, 7.37], [4.04, 2.56, 8.16], [5.74, 4.8, 8.99], [0.7, 0.74, 9.67], [2.43, 3.15, 10.55], [4.16, 5.18, 11.45], [4.06, 1.21, 11.77], [5.76, 3.23, 12.76], [2.52, 1.23, 14.03], [2.47, 4.86, 14.46], [4.18, 0.5, 16.04], [4.19, 4.49, 16.74], [2.53, 2.33, 17.38], [0.86, 0.08, 18.33], [5.85, 4.08, 19.09], [4.18, 1.86, 19.87], [4.22, 5.83, 20.57], [2.55, 3.63, 21.37], [0.86, 1.4, 22.18], [5.9, 5.46, 22.87], [4.17, 3.06, 23.72], [10.61, 3.44, 2.14], [7.38, 5.69, 2.8], [7.33, 1.67, 3.56], [9.0, 3.9, 4.33], [10.66, 6.11, 5.1], [5.69, 2.12, 5.87], [7.37, 4.35, 6.65], [7.32, 0.36, 7.36], [9.01, 2.57, 8.16], [10.7, 4.8, 8.99], [5.64, 0.75, 9.64], [7.39, 3.13, 10.48], [9.11, 5.18, 11.42], [9.04, 1.19, 11.73], [10.7, 3.27, 12.76], [7.48, 1.06, 13.87], [7.48, 4.96, 14.31], [5.76, 2.74, 15.35], [9.12, 0.53, 16.04], [9.18, 4.52, 16.8], [7.51, 2.3, 17.54], [5.84, 0.08, 18.33], [10.81, 4.1, 19.09], [9.14, 1.86, 19.87], [9.18, 5.84, 20.58], [7.5, 3.63, 21.38], [5.82, 1.4, 22.2], [10.86, 5.46, 22.87], [9.13, 3.06, 23.72], [15.57, 3.44, 2.14], [12.34, 5.68, 2.8], [12.29, 1.67, 3.57], [13.96, 3.9, 4.33], [15.62, 6.1, 5.1], [10.65, 2.11, 5.87], [12.33, 4.34, 6.66], [12.29, 0.36, 7.37], [13.97, 2.57, 8.18], [15.66, 4.8, 8.99], [10.62, 0.74, 9.64], [12.36, 3.11, 10.48], [14.12, 5.17, 11.5], [14.0, 1.2, 11.76], [15.67, 3.21, 12.92], [12.44, 1.03, 13.88], [12.43, 4.94, 14.32], [10.88, 2.76, 15.37], [14.1, 0.52, 16.03], [14.17, 4.51, 16.74], [12.49, 2.29, 17.54], [10.8, 0.1, 18.34], [15.76, 4.08, 19.11], [14.11, 1.86, 19.84], [14.14, 5.84, 20.58], [12.47, 3.64, 21.38], [10.78, 1.4, 22.2], [15.82, 5.46, 22.87], [14.09, 3.06, 23.72]], "top_of_the_easiest_route_A": [[1.58, 5.12, 0.62], [1.61, 1.28, 1.19], [5.0, 4.94, 24.97], [4.84, 0.95, 25.12], [3.29, 2.98, 26.04], [6.54, 5.12, 0.62], [6.57, 1.28, 1.19], [9.96, 4.94, 24.97], [9.8, 0.95, 25.12], [8.25, 2.98, 26.04], [11.5, 5.12, 0.62], [11.53, 1.28, 1.19], [14.92, 4.94, 24.97], [14.76, 0.95, 25.12], [13.21, 2.98, 26.04], [4.07, 5.17, 0.62], [4.09, 1.24, 1.09], [2.44, 1.02, 24.66], [2.53, 4.99, 24.97], [0.86, 2.94, 26.01], [9.03, 5.17, 0.62], [9.05, 1.24, 1.09], [7.4, 1.02, 24.66], [7.49, 4.99, 24.97], [5.82, 2.94, 26.01], [13.99, 5.17, 0.62], [14.01, 1.24, 1.09], [12.36, 1.02, 24.66], [12.45, 4.99, 24.97], [10.78, 2.94, 26.01], [3.13, 3.41, 2.07], [4.92, 5.72, 2.77], [4.84, 1.68, 3.53], [1.58, 3.9, 4.36], [3.23, 6.11, 5.07], [3.23, 2.14, 5.86], [4.91, 4.34, 6.62], [4.84, 0.36, 7.41], [1.59, 2.63, 8.18], [3.29, 4.79, 8.9], [3.15, 0.8, 9.6], [4.95, 3.03, 10.4], [1.6, 1.23, 11.71], [1.86, 5.22, 11.67], [3.26, 3.11, 12.86], [5.01, 0.95, 13.88], [4.97, 4.97, 14.66], [3.47, 2.76, 15.34], [1.67, 0.46, 16.01], [1.75, 4.51, 16.78], [5.05, 2.28, 17.55], [3.36, 0.06, 18.3], [3.36, 4.05, 19.13], [1.7, 1.86, 19.85], [1.76, 5.85, 20.66], [5.03, 3.58, 21.42], [3.3, 1.42, 22.14], [3.49, 5.4, 22.85], [1.69, 3.15, 23.66], [8.09, 3.41, 2.07], [9.88, 5.72, 2.78], [9.8, 1.68, 3.53], [6.54, 3.9, 4.36], [8.18, 6.11, 5.08], [8.18, 2.14, 5.86], [9.85, 4.34, 6.64], [9.8, 0.36, 7.4], [6.52, 2.6, 8.16], [8.29, 4.79, 8.97], [8.1, 0.79, 9.59], [9.89, 3.03, 10.41], [6.56, 1.29, 11.77], [6.89, 5.27, 11.18], [8.27, 3.22, 12.77], [10.0, 1.01, 13.86], [9.92, 4.86, 14.38], [8.41, 2.78, 15.25], [6.63, 0.48, 16.02], [6.69, 4.49, 16.74], [9.98, 2.28, 17.6], [8.32, 0.1, 18.31], [8.32, 4.05, 19.08], [6.66, 1.87, 19.83], [6.72, 5.84, 20.64], [10.0, 3.58, 21.44], [8.26, 1.42, 22.15], [8.45, 5.4, 22.84], [6.65, 3.15, 23.65], [13.05, 3.41, 2.07], [14.84, 5.72, 2.78], [14.76, 1.68, 3.52], [11.5, 3.9, 4.36], [13.15, 6.11, 5.07], [13.14, 2.14, 5.85], [14.83, 4.33, 6.62], [14.75, 0.36, 7.36], [11.5, 2.62, 8.2], [13.24, 4.78, 8.92], [13.07, 0.81, 9.57], [14.85, 3.04, 10.43], [11.55, 1.23, 11.73], [11.72, 5.23, 11.95], [13.29, 3.18, 12.8], [14.93, 1.1, 13.88], [14.92, 4.88, 14.48], [13.38, 2.78, 15.34], [11.6, 0.46, 16.06], [11.67, 4.5, 16.77], [14.95, 2.3, 17.62], [13.28, 0.09, 18.35], [13.29, 4.06, 19.11], [11.62, 1.87, 19.87], [11.68, 5.84, 20.64], [14.95, 3.59, 21.44], [13.22, 1.42, 22.16], [13.41, 5.41, 22.84], [11.61, 3.15, 23.66], [5.65, 3.44, 2.14], [2.42, 5.69, 2.8], [2.37, 1.68, 3.56], [4.04, 3.91, 4.32], [5.7, 6.11, 5.08], [0.74, 2.13, 5.85], [2.42, 4.36, 6.64], [2.37, 0.37, 7.35], [4.06, 2.58, 8.16], [5.75, 4.82, 8.98], [0.72, 0.82, 9.55], [2.49, 3.13, 10.49], [5.15, 4.38, 12.4], [4.12, 1.24, 11.74], [2.54, 0.99, 13.86], [2.53, 4.93, 14.31], [0.96, 2.75, 15.38], [4.16, 0.48, 16.03], [4.2, 4.49, 16.87], [2.56, 2.28, 17.57], [0.89, 0.07, 18.32], [5.86, 4.06, 19.09], [4.19, 1.84, 19.86], [4.23, 5.83, 20.6], [2.55, 3.62, 21.4], [0.86, 1.39, 22.21], [5.91, 5.45, 22.87], [4.17, 3.05, 23.72], [10.61, 3.44, 2.14], [7.38, 5.69, 2.8], [7.33, 1.68, 3.56], [9.0, 3.91, 4.33], [10.66, 6.11, 5.1], [5.7, 2.12, 5.86], [7.38, 4.35, 6.65], [7.34, 0.36, 7.35], [9.01, 2.58, 8.15], [10.73, 4.81, 8.99], [5.68, 0.75, 9.65], [7.41, 3.05, 10.46], [9.24, 5.16, 11.51], [9.06, 1.19, 11.73], [10.72, 3.19, 12.76], [7.5, 0.97, 13.86], [7.42, 4.96, 14.27], [5.9, 2.77, 15.16], [9.13, 0.5, 16.04], [9.17, 4.5, 16.77], [7.51, 2.29, 17.52], [5.84, 0.08, 18.33], [10.81, 4.06, 19.1], [9.15, 1.85, 19.88], [9.19, 5.82, 20.58], [7.51, 3.62, 21.38], [5.82, 1.39, 22.2], [10.87, 5.46, 22.88], [9.13, 3.06, 23.73], [15.57, 3.45, 2.14], [12.34, 5.69, 2.8], [12.29, 1.68, 3.55], [13.96, 3.91, 4.32], [15.63, 6.12, 5.09], [10.66, 2.13, 5.86], [12.34, 4.35, 6.64], [12.29, 0.37, 7.34], [13.98, 2.58, 8.14], [15.69, 4.81, 9.0], [10.65, 0.74, 9.63], [12.37, 3.12, 10.5], [14.09, 5.19, 11.41], [13.99, 1.1, 11.72], [15.7, 3.27, 12.73], [12.46, 1.0, 13.88], [12.43, 4.89, 14.35], [10.85, 2.72, 15.38], [14.1, 0.53, 16.08], [14.14, 4.52, 16.81], [12.47, 2.29, 17.58], [10.8, 0.08, 18.36], [15.78, 4.08, 19.11], [14.11, 1.85, 19.89], [14.15, 5.84, 20.59], [12.47, 3.62, 21.4], [10.78, 1.39, 22.22], [15.83, 5.46, 22.88], [14.09, 3.06, 23.73]]}, "run_times": ["search for forms and paths on the learned potential PET-MAD (203 atoms): 8,746 s on 16 vCPUs (AMD EPYC).", "r²SCAN relaxations of forms, paths and saddles in the DFT code, 15 runs (203 atoms): 62 to 2,038 s each on 16 vCPUs (AMD EPYC, Intel Xeon, Intel Xeon 6975P-C).", "search for forms and paths on the learned potential PET-MAD, 8 runs (127 to 203 atoms): 5 to 911 s each on 8 vCPUs (AMD EPYC, Intel Xeon).", "r²SCAN single point, with a search for lower electronic states, in the DFT code, 11 runs (203 atoms): 1,307 to 2,774 s each on 16 vCPUs (AMD EPYC 9755, Intel Xeon 6975P-C, Intel Xeon Platinum 8259CL).", "r²SCAN single point, with a search for lower electronic states, in the DFT code, 6 runs (203 atoms): 49 to 52 s each on one H100.", "PBEsol stresses of the perfect crystal, for its lattice, in the DFT code (2 atoms): 5 s on 16 vCPUs (AMD EPYC).", "PBEsol single point, with a search for lower electronic states, in the DFT code, 7 runs (203 atoms): 23 to 34 s each on one H100.", "PBEsol single point, with a search for lower electronic states, in the DFT code, 3 runs (203 atoms): 440 to 553 s each on 16 vCPUs (AMD EPYC, Intel Xeon).", "RPBE stresses of the perfect crystal, for its lattice, in the DFT code (2 atoms): 7 s on 16 vCPUs (AMD EPYC).", "RPBE single point, with a search for lower electronic states, in the DFT code, 8 runs (128 to 203 atoms): 18 to 46 s each on one H100.", "RPBE single point, with a search for lower electronic states, in the DFT code, 3 runs (203 atoms): 401 to 888 s each on 16 vCPUs (AMD EPYC, Intel Xeon).", "r²SCAN single point, with a search for lower electronic states, in the DFT code, 11 runs (127 to 204 atoms): 32 to 51 s each on one H200.", "PBEsol single point, with a search for lower electronic states, in the DFT code, 4 runs (127 to 204 atoms): 18 to 24 s each on one H200.", "RPBE single point, with a search for lower electronic states, in the DFT code, 3 runs (127 to 204 atoms): 18 to 22 s each on one H200.", "r²SCAN relaxations of forms, paths and saddles in the DFT code, 6 runs (127 atoms): 129 to 325 s each on 8 vCPUs (AMD EPYC)."]}